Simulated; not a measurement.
{"property": "how strain changes a point defect's energies", "host": "crystalline InGaZnO4 with Ga and Zn ordered", "formula": "InGaZnO4", "defect": "P on a site of O", "symbol": "P_O", "method": "Plane-wave PAW DFT, in a supercell of 168 sites with one k-point away from Γ, Gaussian smearing of 0.01 eV and no symmetry, at 0 K and without vibrations, dispersion or spin–orbit coupling. Each charge starts from its own lowest site, structure and spin, which a search of many sites, rebonded shapes and random moves had found in r²SCAN and HSE06, without strain. HSE06 relaxed the atoms to 0.005 eV/Å without strain, and to 0.01 at each strain of the series. DD-r²SCAN and r²SCAN each moved the atoms again, without strain. Each method has its own lattice and elastic constants, and its cutoff's middle is 510 eV in HSE06, 570 eV in DD-r²SCAN and 570 eV in r²SCAN. DD-r²SCAN is a dielectric-dependent global hybrid on r²SCAN, whose 24.7% of exact exchange is the inverse of r²SCAN's optical permittivity. Each relaxed cell was searched for lower electronic states. A strained one starts from the unstrained structure and magnetic order, so another form may come lower under strain. Dipoles come from the stress less the perfect supercell's, averaged over the defect's own symmetry. Charged formation energies have Kumagai and Oba's correction, with r²SCAN's static permittivity and its slope in the strain. Their dipoles take the band edge's own slope, in place of the program's estimated offset.", "known_error": "Against measurements, and as a share of their mean size, HSE06 missed the volumes of 12 dopants in Si, Ge, GaAs and diamond by 20% on average, the pressure shifts of 16 levels in Si, Ge, GaAs and InP by 19%, and the traceless dipoles of 6 defects in Si and diamond by 26%, with every clear sign right. Most of those levels' shifts are largely the band's own. No other host was checked, and so no oxide or nitride.", "definitions": "Strain and stress are positive in tension. The conventional cell's a lies along x and its b in the plane of x and y, and tensors are listed as xx, yy, zz, yz, xz and xy. The elastic dipole is minus the formation energy's slope in the strain, with the atoms' chemical potentials fixed. The relaxation volume is that energy's slope in the pressure, where 1 Å³ is 6.24 meV/GPa. It's the crystal's change of volume at a fixed number of sites. An atom's listed neighbours are only its nearest, and may leave out bonds that are over about a tenth longer. A charged defect's values depend on where its electrons go, and have the Fermi level tied to the valence band's top unless they name the conduction band. Where a strain splits either edge, dipoles and slopes take its mean, while the series takes the highest valence state and the lowest conduction one. Under biaxial strain the crystal is a film on the named plane with a free face, and under uniaxial stress a bar along the named direction with free sides, both by linear elasticity. The values hold only for the printed form and its copies under the host's symmetry. Any form on an unlike site or along an unlike bond wasn't strained, though it can lie close in energy and have slopes of the other sign.", "notes": ["By the search it can also take the charge +5 and +7, at which it wasn't strained."], "host_crystal": {"space_group": "P2/m", "a_b_c_Å": {"HSE06": [5.751, 3.292, 8.862], "DD-r²SCAN": [5.718, 3.272, 8.774], "r²SCAN": [5.758, 3.296, 8.828]}, "β_in_HSE06_degrees": 103.1, "volume_per_atom_Å3": {"HSE06": 11.67, "DD-r²SCAN": 11.42, "r²SCAN": 11.65}, "bulk_modulus_GPa": {"HSE06": 171, "DD-r²SCAN": 189, "r²SCAN": 176}, "elastic_constants_in_HSE06_GPa": {"C11": 278, "C12": 146, "C13": 133, "C15": 8, "C22": 283, "C23": 132, "C25": -10, "C33": 206, "C35": 2, "C44": 73, "C46": -11, "C55": 71, "C66": 66}, "band_gap_eV": {"HSE06": 3.03, "DD-r²SCAN": 4.2, "r²SCAN": 1.79}, "gap_under_pressure_meV_per_GPa": {"HSE06": 23.1, "DD-r²SCAN": 23.0, "r²SCAN": 19.7}, "dipole_to_add_per_unit_charge_for_the_conduction_band_in_HSE06_eV": [6.1, 8.3, 1.0, 0.0, 0.0, 0.0]}, "states": [{"charge": 1, "net_spin_μB": 0, "structure_in_HSE06": {"point_group_within_0.1_Å": "1", "in_words": "One P has 1 O at 1.68 Å, 1 Zn at 2.16 Å and 2 Ga at 2.28 Å, and lies 0.80 Å from a site of O, which in the perfect crystal has 4 neighbours at a mean 2.04 Å. The host's other largest moves are Zn by 0.76 Å, O by 0.64 Å and In by 0.39 Å.", "nearest_atoms_Å": ["P 0.00 0.00 0.00", "O -0.81 -0.01 -1.48", "Zn -1.97 0.03 0.90", "Ga 1.43 1.77 0.18", "Ga 1.44 -1.76 0.22", "In 0.63 0.01 -3.03"]}, "Bader_charges_and_volumes_in_HSE06": "P +0.08 e and 17.9 Å³; the perfect host's Ga +1.99 e and 8.0 Å³; the perfect host's In +1.98 e and 11.6 Å³; the perfect host's O -1.33 e and 13.1 Å³; the perfect host's Zn +1.35 e and 9.8 Å³", "elastic_dipole_eV": {"HSE06": [15.5, 17.3, 26.3, -0.8, -10.9, -0.4], "DD-r²SCAN": [15.3, 16.7, 25.5, -1.4, -10.9, -0.5], "r²SCAN": [14.3, 15.4, 23.6, -1.5, -10.3, -0.5]}, "relaxation_volume_Å3": {"HSE06": 20.3, "DD-r²SCAN": 17.6, "r²SCAN": 17.4}, "relaxation_volume_with_the_Fermi_level_at_the_conduction_band_Å3": {"HSE06": 24.0, "DD-r²SCAN": 21.3, "r²SCAN": 20.5}, "slopes_of_the_formation_energy": {"meV_per_%_of_biaxial_strain": {"(0 0 1)": {"HSE06": 20, "DD-r²SCAN": 1, "r²SCAN": 2}}, "meV_per_%_of_strain_under_uniaxial_stress": {"[1 0 0]": {"HSE06": 2, "DD-r²SCAN": -6, "r²SCAN": -7}}}}, {"charge": -1, "net_spin_μB": 0, "structure_in_HSE06": {"point_group_within_0.1_Å": "m", "in_words": "One P has 1 Zn at 2.19 Å and 3 In at 2.39 to 2.40 Å, and lies 0.22 Å from a site of O, which in the perfect crystal has 4 neighbours at a mean 2.12 Å. The host's other largest moves are Zn by 0.41 Å.", "nearest_atoms_Å": ["P 0.00 0.00 0.00", "Zn -0.07 0.01 2.19", "In 1.95 0.01 -1.38", "In -1.03 1.71 -1.34", "In -1.03 -1.70 -1.35"]}, "Bader_charges_and_volumes_in_HSE06": "P -0.95 e and 21.8 Å³", "elastic_dipole_eV": {"HSE06": [19.0, 19.8, 17.2, 0.0, -0.6, 0.0], "DD-r²SCAN": [19.9, 20.7, 19.2, 0.0, -0.5, 0.0], "r²SCAN": [18.3, 19.1, 17.0, 0.0, -0.3, 0.0]}, "relaxation_volume_Å3": {"HSE06": 17.1, "DD-r²SCAN": 16.8, "r²SCAN": 16.3}, "relaxation_volume_with_the_Fermi_level_at_the_conduction_band_Å3": {"HSE06": 13.4, "DD-r²SCAN": 13.1, "r²SCAN": 13.2}, "slopes_of_the_formation_energy": {"meV_per_%_of_biaxial_strain": {"(0 0 1)": {"HSE06": -166, "DD-r²SCAN": -169, "r²SCAN": -165}}, "meV_per_%_of_strain_under_uniaxial_stress": {"[1 0 0]": {"HSE06": -52, "DD-r²SCAN": -50, "r²SCAN": -48}}}}], "levels": [{"transition": "(+1/-1)", "notes": ["These charges' lowest forms are different centres, on unlike sites. So this level and its shifts hold only if the defect can move from one to the other."], "above_the_valence_band_eV": {"HSE06": 2.58, "DD-r²SCAN": 3.11, "r²SCAN": 1.63}, "growth_of_its_distance_from_the_valence_band_meV_per_GPa": {"HSE06": -10, "DD-r²SCAN": -3, "r²SCAN": -3}, "growth_of_its_distance_from_the_conduction_band_meV_per_GPa": {"HSE06": 33, "DD-r²SCAN": 26, "r²SCAN": 23}}], "agreement_of_the_methods": "Each of the defect's volumes and slopes has 3 methods. Of the 9 that aren't close to zero, they agree on every sign, and their range is a median 15% of the largest size. They agree on the order of the charges' volumes.", "series_in_HSE06": {"hydrostatic_pressure": {"volume_change_%": [-1.5, 0.0, 1.5], "pressure_GPa": [2.68, 0.0, -2.45], "band_gap_eV": [3.092, 3.032, 2.974], "charge_+1": {"change_in_formation_energy_meV": [313, 0, -336], "the_same_at_the_conduction_band_meV": [372, 0, -395], "mean_distance_from_P_to_its_1_nearest_O_Å": [1.685, 1.683, 1.679]}, "charge_-1": {"change_in_formation_energy_meV": [279, 0, -270], "mean_distance_from_P_to_its_1_nearest_Zn_Å": [2.173, 2.187, 2.203]}, "(+1/-1)_between_different_centres_above_the_valence_band_eV": [2.565, 2.582, 2.616]}, "biaxial_strain_on_(0 0 1)": {"strain_%": [-2.0, -1.0, 0.0, 1.0, 2.0], "stress_GPa": [-5.47, -2.64, 0.0, 2.47, 4.77], "volume_change_per_unit_strain": 0.71, "band_gap_eV": [3.303, 3.166, 3.032, 2.904, 2.783], "rise_of_the_valence_top_beyond_its_mean_slope_meV": [0, 0, 0, -1, -5], "charge_+1": {"change_in_formation_energy_meV": [-82, -32, 0, 10, -2], "the_same_at_the_conduction_band_meV": [188, 101, 0, -118, -252], "mean_distance_from_P_to_its_1_nearest_O_Å": [1.688, 1.685, 1.683, 1.681, 1.68]}, "charge_-1": {"change_in_formation_energy_meV": [306, 158, 0, -168, -340], "mean_distance_from_P_to_its_1_nearest_Zn_Å": [2.214, 2.2, 2.187, 2.178, 2.171]}, "(+1/-1)_between_different_centres_above_the_valence_band_eV": [2.777, 2.678, 2.582, 2.494, 2.413]}, "uniaxial_stress_along_[1 0 0]": {"strain_%": [-1.0, 0.0, 1.0], "stress_GPa": [-1.73, 0.0, 1.7], "volume_change_per_unit_strain": 0.24, "band_gap_eV": [3.063, 3.032, 3.002], "charge_+1": {"change_in_formation_energy_meV": [-4, 0, 2], "the_same_at_the_conduction_band_meV": [27, 0, -28], "mean_distance_from_P_to_its_1_nearest_O_Å": [1.685, 1.683, 1.681]}, "charge_-1": {"change_in_formation_energy_meV": [48, 0, -54], "mean_distance_from_P_to_its_1_nearest_Zn_Å": [2.192, 2.187, 2.183]}, "(+1/-1)_between_different_centres_above_the_valence_band_eV": [2.608, 2.582, 2.554]}}, "run_times": ["HSE06 relaxation and search for lower states of the perfect supercell, in the DFT code (168 atoms): 39 s on one H100.", "HSE06 relaxation and search for lower states, in the DFT code, 2 runs (168 atoms): 35 to 45 s each on one H200.", "HSE06 relaxations and searches for lower states under strain of the perfect supercell, in the DFT code, 3 runs (168 atoms): 62 to 110 s each on one H200.", "HSE06 relaxations and searches for lower states under strain, in the DFT code, 2 runs (168 atoms): 220 to 231 s each on one H200.", "DD-r²SCAN relaxation and search for lower states of the perfect supercell, in the DFT code (168 atoms): 48 s on one H200.", "DD-r²SCAN relaxation and search for lower states, in the DFT code, 2 runs (168 atoms): 43 to 44 s each on one H200.", "r²SCAN relaxation and search for lower states of the perfect supercell, in the DFT code (168 atoms): 88 s on 16 vCPUs (AMD EPYC).", "r²SCAN relaxation and search for lower states, in the DFT code, 2 runs (168 atoms): 138 to 157 s each on 16 vCPUs (AMD EPYC)."]}